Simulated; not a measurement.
{"material": "P-4m2 CdZnTe₂(100) [zincblende (110)] on Fd-3m C(110)", "family": "junctions of semiconductors and insulators", "design": {"substrate": "C", "film": "CdZnTe2", "fit": 1}, "method": "One abrupt interface between two stoichiometric slabs in vacuum, at 0 K, with the film strained to the substrate. Indices are on the axes of each space group's standard setting. Each crystal was relaxed beforehand in r²SCAN+rVV10 in VASP. The learned potential PET-MAD ranked its faces and endings, and with D3 chose the arrangement, and but for magnetic metals and some other magnets set the film's thinning and inner displacements and each slab's far face, which DFT holds as they are. r²SCAN+rVV10 in our DFT code (PAW, 480 eV, dipole correction) relaxed up to 6 Å on each side of the interface, and the same atoms of each slab alone, for up to three pairs of endings. The values are those of the pair with the highest work of separation less the cost of its two cuts, which is the potential's less what the bare slabs gain in DFT. A bare slab of diamond, Si, Ge or SiC is then run again, as a single point, from alternating spins on its atoms that lack a fourth neighbour. If that lowers it by over 0.02 J/m², the joined cell is run from the same start. A cell that spin lowers by over 0.005 J/m², and leaves with a force of over 0.3 eV/Å, is relaxed again with it, and each cell's lowest state counts. That is done for the first pair of endings, and for any other that trails it by less than the first's bare slabs gain plus 0.15 J/m², and their ranking then counts each joined cell's gain too. Band edges are those of the unstrained bulk crystals in HSE06, plus any spin–orbit shift, lined up by the atoms' potentials in each slab's middle, and followed to the interface along any field there. The spin–orbit shifts of CdZnTe₂ are from r²SCAN in VASP.", "check_against_measurements": {"summary": "The valence offsets were compared with published measurements on 103 pairs, whatever face was measured, and the conduction offsets on 40, many of them derived from measured gaps. They were 0.91 and 0.93 eV off (root mean square). Half of the valence offsets were within 0.38 eV, but 19 missed by over 1 eV, and the worst by 3.9 eV. Sorted afterwards, those with a face that is said to be made neutral by a partly filled plane, or with a warning of a field, did no better than predicting no change, and those with a gap of over 6 eV were about 1.2 eV off. The work and the dipole are unchecked. About a fifth of the library was added after this comparison: most of its magnets, ordered alloys and semimetals, every crystal of over 24 atoms, and those with Pr, Nd or a noble gas.", "properties": {"valence offset": {"bar": "missed, with a mean error in a change of 0.92 eV, against a bar of 0.35 and 1.76 for predicting no change", "least_change_taken_as_resolved": "0.95 eV"}, "conduction offset": {"bar": "missed, with a mean error in a change of 0.70 eV, against a bar of 0.35 and 1.42 for predicting no change", "least_change_taken_as_resolved": "0.95 eV"}}}, "known_limit": "Our DFT code often warns that a k-mesh, which is shifted off Γ, lacks the crystal's symmetry. For 107 bulk crystals with that warning, the HSE06 gaps were within 0.1 eV of VASP's. Its effect on the slabs is untested.", "warnings": ["Under this face, CdZnTe₂'s ordered cell has planes with unlike shares of Cd and Zn, where a random alloy's are alike. So its bare levels and the values belong to this ordering and ending, and needn't be the alloy's.", "CdZnTe₂ is a small ordered cell, which stands for a crystal whose mixed atoms are usually disordered. Its gap and band edges may differ from a random one's by a few tenths of an eV.", "Nothing tests how far the two crystals would react in time, or whether this interface could be grown. Other faces, endings or oxygen contents can give very different values."], "caution": "Some of these results are doubtful; see the notes after them.", "substrate": {"formula": "C", "space_group": "Fd-3m", "lattice_lengths_A": [3.559, 3.559, 3.559], "face": "(110)", "cells_in_the_ending": 1, "outer_planes_before_relaxing": "C₂, C₂ at 1.3 Å, C₂ at 2.5 Å", "hse06_gap_eV": 5.3, "r2scan_rvv10_gap_without_spin_orbit_coupling_eV": 4.34, "spin_orbit_coupling_included": false, "bare_ionisation_energy_eV": 6.65, "bare_electron_affinity_eV": 1.35}, "film": {"formula": "CdZnTe2", "space_group": "P-4m2", "lattice_lengths_A": [4.431, 4.431, 6.381], "face": "(100)", "cells_in_the_ending": 1, "outer_planes_before_relaxing": "ZnTe, CdTe at 2.2 Å", "on_the_relaxed_bare_face": "each element's outermost atom lies at a depth of 0.0 Å for Te, 0.9 Å for Zn and 2.4 Å for Cd", "note": "The lattice lengths are the unstrained crystal's, and the bare levels the strained film's.", "hse06_gap_eV": 1.53, "r2scan_rvv10_gap_without_spin_orbit_coupling_eV": 1.36, "spin_orbit_coupling_included": true, "bare_ionisation_energy_eV": 5.39, "bare_electron_affinity_eV": 3.86}, "fit": "1 cell of CdZnTe₂(100) on 3 of C(110), with [010] along [1-1-2], in 26.9 Å² and 92 atoms; the film is strained by −1.6% and −3.4% in the plane and +2.5% along its normal", "values": {"valence_offset_eV": 0.15, "conduction_offset_eV": -3.63, "work_of_separation_J_per_m2": 1.23, "shortest_distance_across_A": 2.01, "interface_dipole_eV": -1.11, "alignment": "between types I and II, as the two valence edges are nearly level"}, "standard_errors": {}, "definitions": {"valence_offset_eV": "The film's valence edge less the substrate's.", "conduction_offset_eV": "The film's conduction edge less the substrate's.", "work_of_separation_J_per_m2": "The energy to part the interface into two relaxed slabs, with the film still strained.", "shortest_distance_across_A": "The shortest distance between an atom of the substrate and one of the film.", "interface_dipole_eV": "How far joining raises the film's levels against the substrate's, from where a common vacuum level puts them."}, "search": ["the learned potential PET-MAD, with D3's dispersion, relaxed 32 placings of 2 pairs of endings, and has a work of separation of 1.50 J/m² for this one", "C ends, before relaxing and in one cell of its face, in C₂, C₂ at 1.3 Å, C₂ at 2.5 Å", "CdZnTe₂ ends, before relaxing and in one cell of its face, in ZnTe, CdTe at 2.2 Å", "CdZnTe₂'s indices are on its ordered cell's axes, and its (100) is the (110) face of its parent zincblende", "the far face of C, away from the interface, is capped with hydrogen, which the count of atoms includes"], "other_endings": ["in the same DFT with CdZnTe₂ ending in CdTe, ZnTe at 2.2 Å, which ranks 0.36 J/m² behind: valence offset +0.15 eV, conduction offset −3.63 eV, dipole −1.23 eV and work of separation 0.86 J/m², with a bare ionisation energy of 5.27 eV for CdZnTe₂ and Cd–C nearest across (its joined cell's furthest atom, of Cd, moved 1.15 Å; less sure, for states deep in a bare slab's gap and the start of a reaction or of mixing)"], "bonding": "shortest distance across 2.01 Å (Zn–C, the film's atom first); contacts within 1.17 times their covalent radii and 0.7 Å of both atoms' shortest: Zn–C 7.4 per nm² at 2.01–2.03 Å, Te–C 7.4 per nm² at 2.24–2.30 Å", "structure": {"cell_A": [[2.516, 3.559, 0.0], [-5.033, 3.559, 0.0], [0.0, 0.0, 50.4]], "symbols": "C C C C C C C C C C C C C C C C C C C C C C H H C C C C C C C C C C C C C C C C C C C C C C H H C C C C C C C C C C C C C C C C C C C C C C H H Cd Te Zn Te Cd Te Zn Te Cd Te Zn Te Cd Te Zn Te Cd Te Zn Te", "substrate_atoms": 72, "positions_from_the_learned_potential_A": [[-1.26, 6.21, 8.29], [-2.52, 5.36, 8.29], [-2.52, 4.44, 9.52], [-1.26, 3.56, 9.52], [-1.26, 6.23, 10.77], [-2.52, 5.34, 10.77], [-2.52, 4.45, 12.03], [-1.26, 3.56, 12.03], [-3.77, 2.67, 13.28], [-2.52, 5.34, 13.28], [-2.52, 4.45, 14.54], [-1.26, 3.56, 14.54], [-3.77, 2.67, 15.8], [-2.52, 5.34, 15.8], [-2.52, 4.45, 17.06], [-1.26, 3.56, 17.06], [-3.77, 2.67, 18.32], [-2.52, 5.34, 18.32], [-2.52, 4.46, 19.59], [-1.27, 3.6, 19.58], [-1.21, 6.18, 20.84], [-2.56, 5.4, 20.86], [-3.78, 3.25, 7.38], [-2.52, 4.76, 7.38], [1.26, 2.65, 8.29], [-0.0, 1.8, 8.29], [-0.0, 0.89, 9.52], [-3.78, 3.56, 9.52], [1.26, 2.67, 10.77], [0.0, 1.78, 10.77], [0.0, 0.89, 12.03], [-3.77, 3.56, 12.03], [1.26, 2.67, 13.28], [0.0, 1.78, 13.28], [-0.0, 0.89, 14.54], [-3.77, 3.56, 14.54], [1.26, 2.67, 15.8], [0.0, 1.78, 15.8], [0.0, 0.89, 17.06], [-3.77, 3.56, 17.06], [1.26, 2.67, 18.31], [0.0, 1.78, 18.31], [0.0, 0.85, 19.59], [-3.77, 3.56, 19.6], [1.22, 2.69, 20.83], [-0.02, 1.89, 20.7], [1.26, 3.25, 7.38], [-0.0, 1.2, 7.38], [-1.26, 2.65, 8.29], [-2.52, 1.8, 8.29], [-0.0, 4.44, 9.52], [1.26, 3.56, 9.52], [-1.26, 2.67, 10.77], [0.0, 5.34, 10.77], [0.0, 4.45, 12.03], [1.26, 3.56, 12.03], [-1.26, 2.67, 13.28], [0.0, 5.34, 13.28], [0.0, 4.45, 14.54], [1.26, 3.56, 14.54], [-1.26, 2.67, 15.8], [0.0, 5.34, 15.8], [0.0, 4.45, 17.06], [1.26, 3.56, 17.06], [-1.26, 2.67, 18.31], [-0.0, 5.33, 18.31], [-0.0, 4.44, 19.55], [1.26, 3.56, 19.57], [-1.25, 2.55, 20.68], [0.02, 5.31, 20.79], [-1.26, 3.25, 7.38], [-0.0, 4.76, 7.38], [0.2, 1.77, 42.29], [0.26, 4.4, 43.02], [-0.63, 5.03, 40.65], [-3.1, 4.1, 40.56], [0.58, 1.49, 38.32], [0.43, 4.26, 38.32], [-0.68, 5.06, 36.05], [-3.13, 4.12, 36.05], [0.58, 1.49, 33.78], [0.43, 4.26, 33.78], [-0.68, 5.06, 31.51], [-3.13, 4.12, 31.51], [0.58, 1.49, 29.23], [0.43, 4.26, 29.23], [-0.78, 5.12, 27.1], [-3.18, 4.15, 26.89], [0.56, 1.56, 24.58], [0.41, 4.33, 24.76], [0.61, 4.02, 22.23], [-2.87, 3.93, 22.51]], "relaxed_positions_A": [[-1.26, 6.21, 8.29], [-2.52, 5.36, 8.29], [-2.52, 4.44, 9.52], [-1.26, 3.56, 9.52], [-1.26, 6.23, 10.77], [-2.52, 5.34, 10.77], [-2.52, 4.45, 12.03], [-1.26, 3.56, 12.03], [-3.77, 2.67, 13.28], [-2.52, 5.34, 13.28], [-2.52, 4.45, 14.54], [-1.26, 3.56, 14.54], [-3.77, 2.67, 15.8], [-2.52, 5.34, 15.8], [-2.52, 4.45, 17.06], [-1.26, 3.56, 17.06], [-3.77, 2.67, 18.32], [-2.52, 5.34, 18.32], [-2.52, 4.46, 19.6], [-1.27, 3.59, 19.59], [-1.21, 6.17, 20.84], [-2.55, 5.41, 20.87], [-3.78, 3.25, 7.38], [-2.52, 4.76, 7.38], [1.26, 2.65, 8.29], [-0.0, 1.8, 8.29], [-0.0, 0.89, 9.52], [-3.78, 3.56, 9.52], [1.26, 2.67, 10.77], [0.0, 1.78, 10.77], [0.0, 0.89, 12.03], [-3.77, 3.56, 12.03], [1.26, 2.67, 13.28], [0.0, 1.78, 13.28], [0.0, 0.89, 14.54], [-3.77, 3.56, 14.54], [1.26, 2.67, 15.8], [0.0, 1.78, 15.8], [0.0, 0.89, 17.06], [-3.77, 3.56, 17.06], [1.26, 2.67, 18.31], [0.0, 1.78, 18.32], [0.0, 0.86, 19.6], [-3.77, 3.56, 19.6], [1.23, 2.69, 20.83], [-0.01, 1.88, 20.72], [1.26, 3.25, 7.38], [-0.0, 1.2, 7.38], [-1.26, 2.65, 8.29], [-2.52, 1.8, 8.29], [-0.0, 4.44, 9.52], [1.26, 3.56, 9.52], [-1.26, 2.67, 10.77], [0.0, 5.34, 10.77], [0.0, 4.45, 12.03], [1.26, 3.56, 12.03], [-1.26, 2.67, 13.28], [0.0, 5.34, 13.28], [0.0, 4.45, 14.54], [1.26, 3.56, 14.54], [-1.26, 2.67, 15.8], [0.0, 5.34, 15.8], [0.0, 4.45, 17.06], [1.26, 3.56, 17.06], [-1.27, 2.66, 18.31], [-0.0, 5.33, 18.31], [-0.01, 4.44, 19.55], [1.26, 3.56, 19.57], [-1.25, 2.56, 20.7], [0.02, 5.31, 20.79], [-1.26, 3.25, 7.38], [-0.0, 4.76, 7.38], [0.2, 1.73, 42.29], [0.25, 4.36, 43.03], [-0.63, 4.99, 40.65], [-3.1, 4.06, 40.56], [0.58, 1.45, 38.33], [0.43, 4.23, 38.32], [-0.68, 5.02, 36.05], [-3.13, 4.08, 36.05], [0.58, 1.45, 33.78], [0.43, 4.23, 33.78], [-0.68, 5.02, 31.51], [-3.13, 4.08, 31.51], [0.58, 1.45, 29.24], [0.43, 4.23, 29.24], [-0.77, 5.07, 27.07], [-3.19, 4.11, 26.91], [0.53, 1.5, 24.55], [0.41, 4.26, 24.79], [0.59, 4.01, 22.22], [-2.9, 3.94, 22.52]], "largest_force_eV_per_A": 0.109}, "spins_of_the_dangling_bonds": ["from a start with alternating spins, and in our DFT code's spheres, the 6 atoms with dangling bonds on C's joining face keep 0.26 µB, of both signs, when it's bare, and 0.00 to 0.16 µB, of both signs, in the joined cell", "spin on the dangling bonds of its joining face lowers C's bare slab by 0.31 J/m², once it's relaxed again", "starting the dangling bonds with spin lowers the joined cell by 0.01 J/m², once it's relaxed again"], "notes_on_the_results": {"warnings": ["Alone, the slab of C has states deep in its gap, as a face that isn't fully reconstructed does. Its bare levels, the dipole and the work may therefore be far from a real surface's, and so may the line-up where the crystals hardly bond.", "The joined cell has rearranged, moving an atom of Zn in CdZnTe₂ by 1.6 Å, and another search could end elsewhere.", "The crystals have begun to react or mix, and the values include that. These atoms have lost at least half of their shortest bonds to their own crystal, and are bonded to the other: 1 Zn of CdZnTe₂ (from Te to C) and 1 Te of CdZnTe₂ (from Zn to C).", "The dangling bonds' spins were started only in the collinear ways that the method names, on structures that were found without them. r²SCAN often favours magnetism too much, and the real face may have none."]}, "run_times": ["structure search with the learned potential PET-MAD and D3 (92 atoms): 248 s on 16 vCPUs (Intel Xeon).", "r²SCAN+rVV10 potentials and edges of a bulk crystal in our DFT code, 2 runs (2 to 4 atoms): 5 to 7 s each on 16 vCPUs (AMD EPYC).", "HSE06 band edges of a bulk crystal in our DFT code, 2 runs (2 to 4 atoms): 4 to 8 s each on 16 vCPUs (AMD EPYC).", "r²SCAN+rVV10 relaxation of a slab in our DFT code, 5 runs (20 to 92 atoms): 13 to 723 s each on 16 vCPUs (AMD EPYC, Intel Xeon).", "r²SCAN+rVV10 single point of a slab in our DFT code, 5 runs (20 to 92 atoms): 11 to 51 s each on 16 vCPUs (AMD EPYC).", "r²SCAN+rVV10 single point of a slab, from further starts of its spins, in our DFT code, 6 runs (72 to 92 atoms): 33 to 491 s each on 16 vCPUs (AMD EPYC, Intel Xeon).", "r²SCAN+rVV10 relaxation of a slab, from further starts of its spins, in our DFT code, 3 runs (72 to 92 atoms): 262 to 1,403 s each on 16 vCPUs (AMD EPYC, Intel Xeon).", "HSE06 band edges of C, at listed points and over the zone, in our DFT code (2 atoms): 6 s on 16 vCPUs (AMD EPYC).", "HSE06 band edges of CdZnTe₂, at listed points and over the zone, in our DFT code (4 atoms): 14 s on 16 vCPUs (Intel Xeon)."]}